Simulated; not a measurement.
{"material": "P4₂/mmc PtS(110) on P-4m2 CdZnTe₂(001) [zincblende (100)]", "family": "junctions of semiconductors and insulators", "design": {"substrate": "CdZnTe2", "film": "PtS", "fit": 1}, "method": "One abrupt interface between two stoichiometric slabs in vacuum, at 0 K, with the film strained to the substrate. Indices are on the axes of each space group's standard setting. Each crystal was relaxed beforehand in r²SCAN+rVV10 in VASP. The learned potential PET-MAD ranked its faces and endings, and with D3 chose the arrangement, and but for magnetic metals and some other magnets set the film's thinning and inner displacements and each slab's far face, which DFT holds as they are. r²SCAN+rVV10 in our DFT code (PAW, 480 eV, dipole correction) relaxed up to 6 Å on each side of the interface, and the same atoms of each slab alone, for up to three pairs of endings. The values are those of the pair with the highest work of separation less the cost of its two cuts, which is the potential's less what the bare slabs gain in DFT. Band edges are those of the unstrained bulk crystals in HSE06, plus any spin–orbit shift from r²SCAN in VASP, lined up by the atoms' potentials in each slab's middle, and followed to the interface along any field there.", "check_against_measurements": {"summary": "The valence offsets were compared with published measurements on 103 pairs, whatever face was measured, and the conduction offsets on 40, many of them derived from measured gaps. They were 0.91 and 0.93 eV off (root mean square). Half of the valence offsets were within 0.38 eV, but 19 missed by over 1 eV, and the worst by 3.9 eV. Sorted afterwards, those with a face that is said to be made neutral by a partly filled plane, or with a warning of a field, did no better than predicting no change, and those with a gap of over 6 eV were about 1.2 eV off. The work and the dipole are unchecked. About a fifth of the library was added after this comparison: most of its magnets, ordered alloys and semimetals, every crystal of over 24 atoms, and those with Pr, Nd or a noble gas.", "properties": {"valence offset": {"bar": "missed, with a mean error in a change of 0.92 eV, against a bar of 0.35 and 1.76 for predicting no change", "least_change_taken_as_resolved": "0.95 eV"}, "conduction offset": {"bar": "missed, with a mean error in a change of 0.70 eV, against a bar of 0.35 and 1.42 for predicting no change", "least_change_taken_as_resolved": "0.95 eV"}}}, "warnings": ["Under this face, CdZnTe₂'s ordered cell has planes with unlike shares of Cd and Zn, where a random alloy's are alike. So its bare levels and the values belong to this ordering and ending, and needn't be the alloy's.", "CdZnTe₂ is a small ordered cell, which stands for a crystal whose mixed atoms are usually disordered. Its gap and band edges may differ from a random one's by a few tenths of an eV.", "Nothing tests how far the two crystals would react in time, or whether this interface could be grown. Other faces, endings or oxygen contents can give very different values."], "caution": "Some of these results are doubtful; see the notes after them.", "substrate": {"formula": "CdZnTe2", "space_group": "P-4m2", "lattice_lengths_A": [4.431, 4.431, 6.381], "face": "(001)", "cells_in_the_ending": 2, "outer_planes_before_relaxing": "Zn, Te₂ at 1.5 Å", "on_the_relaxed_bare_face": "each element's outermost atom lies at a depth of 0.0 Å for Te, 0.0 Å for Zn and 1.8 Å for Cd", "hse06_gap_eV": 1.53, "r2scan_rvv10_gap_without_spin_orbit_coupling_eV": 1.36, "spin_orbit_coupling_included": true, "bare_ionisation_energy_eV": 5.2, "bare_electron_affinity_eV": 3.67}, "film": {"formula": "PtS", "space_group": "P4_2/mmc", "lattice_lengths_A": [3.476, 3.476, 6.121], "face": "(110)", "cells_in_the_ending": 1, "outer_planes_before_relaxing": "Pt, S₂ at 1.2 Å, Pt₂ at 2.5 Å (the cut goes through a plane of Pt₂, and leaves it partly filled, with Pt)", "on_the_relaxed_bare_face": "each element's outermost atom lies at a depth of 0.0 Å for Pt and 0.1 Å for S", "note": "The lattice lengths are the unstrained crystal's, and the bare levels the strained film's.", "hse06_gap_eV": 1.57, "r2scan_rvv10_gap_without_spin_orbit_coupling_eV": 0.8, "spin_orbit_coupling_included": true, "bare_ionisation_energy_eV": 6.23, "bare_electron_affinity_eV": 4.66}, "fit": "4 cells of PtS(110) on 6 of CdZnTe₂(001), with [001] along [110], in 117.8 Å² and 240 atoms; the film is strained by +2.4% and −4.4% in the plane and +1.2% along its normal", "values": {"valence_offset_eV": -0.09, "conduction_offset_eV": -0.06, "work_of_separation_J_per_m2": 1.02, "shortest_distance_across_A": 2.33, "interface_dipole_eV": 0.94, "alignment": "between types I and II, as the two conduction edges are nearly level"}, "standard_errors": {}, "definitions": {"valence_offset_eV": "The film's valence edge less the substrate's.", "conduction_offset_eV": "The film's conduction edge less the substrate's.", "work_of_separation_J_per_m2": "The energy to part the interface into two relaxed slabs, with the film still strained.", "shortest_distance_across_A": "The shortest distance between an atom of the substrate and one of the film.", "interface_dipole_eV": "How far joining raises the film's levels against the substrate's, from where a common vacuum level puts them."}, "search": ["the learned potential PET-MAD, with D3's dispersion, relaxed 32 placings, and has a work of separation of 1.01 J/m² for this one", "CdZnTe₂(001) is made neutral by a partly filled outer plane, and ends, before relaxing and in 2 cells of its face, in Zn, Te₂ at 1.5 Å", "PtS ends, before relaxing and in one cell of its face, in Pt, S₂ at 1.2 Å, Pt₂ at 2.5 Å (the cut goes through a plane of Pt₂, and leaves it partly filled, with Pt)", "CdZnTe₂'s indices are on its ordered cell's axes, and its (001) is the (100) face of its parent zincblende"], "other_endings": [], "bonding": "shortest distance across 2.33 Å (S–Zn, the film's atom first); contacts within 1.17 times their covalent radii and 0.7 Å of both atoms' shortest: S–Zn 5.1 per nm² at 2.33–2.64 Å, Pt–Te 5.1 per nm² at 2.59–2.70 Å, Pt–Zn 1.7 per nm² at 2.61–2.76 Å", "structure": {"cell_A": [[4.431, 4.431, 0.0], [-13.292, 13.292, 0.0], [0.0, 0.0, 60.48]], "symbols": "Zn Te Te Cd Cd Te Te Zn Zn Te Te Cd Cd Te Te Zn Zn Te Te Cd Cd Te Te Zn Zn Te Te Cd Cd Te Te Zn Zn Te Te Cd Cd Te Te Zn Zn Te Te Cd Cd Te Te Zn Zn Te Te Cd Cd Te Te Zn Zn Te Te Cd Cd Te Te Zn Zn Te Te Cd Cd Te Te Zn Zn Te Te Cd Cd Te Te Zn Zn Te Te Cd Cd Te Te Zn Zn Te Te Cd Cd Te Te Zn Pt S S Pt Pt S S Pt Pt S S Pt Pt S S Pt Pt S S Pt Pt S S Pt Pt S S Pt Pt S S Pt Pt S S Pt Pt S S Pt Pt S S Pt Pt S S Pt Pt S S Pt Pt S S Pt Pt S S Pt Pt S S Pt Pt S S Pt Pt S S Pt Pt S S Pt Pt S S Pt Pt S S Pt Pt S S Pt Pt S S Pt Pt S S Pt Pt S S Pt Pt S S Pt Pt S S Pt Pt S S Pt Pt S S Pt Pt S S Pt Pt S S Pt Pt S S Pt Pt S S Pt Pt S S Pt Pt S S Pt Pt S S Pt", "substrate_atoms": 96, "positions_from_the_learned_potential_A": [[2.22, 2.22, 7.37], [2.22, 4.67, 7.37], [-2.21, 4.21, 7.37], [-13.28, 13.29, 9.15], [0.01, 4.43, 9.15], [-0.01, 6.64, 10.9], [0.01, 2.21, 10.9], [2.22, 2.22, 12.35], [2.22, 6.65, 12.35], [2.22, 4.43, 13.81], [-2.22, 4.43, 13.81], [0.0, 0.0, 15.54], [0.0, 4.43, 15.54], [0.0, 6.65, 17.26], [0.0, 2.22, 17.26], [2.22, 2.22, 18.73], [2.22, 6.65, 18.73], [2.22, 4.43, 20.19], [-2.22, 4.43, 20.19], [0.0, 0.0, 21.92], [0.0, 4.43, 21.92], [0.0, 6.65, 23.64], [0.0, 2.22, 23.64], [2.22, 2.22, 25.11], [2.22, 6.65, 25.11], [2.18, 4.43, 26.72], [-2.12, 4.42, 26.54], [-8.92, 17.63, 28.55], [-0.07, 4.42, 28.52], [-0.54, 6.87, 30.0], [-0.25, 2.22, 30.28], [1.75, 7.1, 31.2], [-2.21, 6.65, 7.37], [-2.21, 9.1, 7.37], [-6.64, 8.64, 7.37], [-4.42, 4.43, 9.15], [-4.42, 8.86, 9.15], [-4.44, 11.08, 10.9], [-4.42, 6.64, 10.9], [-2.22, 6.65, 12.35], [-2.22, 11.08, 12.35], [-2.22, 8.86, 13.81], [-6.65, 8.86, 13.81], [-4.43, 4.43, 15.54], [-4.43, 8.86, 15.54], [-4.43, 11.08, 17.26], [-4.43, 6.65, 17.26], [-2.22, 6.65, 18.73], [-2.22, 11.08, 18.73], [-2.22, 8.86, 20.19], [-6.65, 8.86, 20.19], [-4.43, 4.43, 21.92], [-4.43, 8.86, 21.92], [-4.43, 11.08, 23.64], [-4.43, 6.65, 23.64], [-2.22, 6.65, 25.11], [-2.22, 11.08, 25.11], [-2.31, 8.88, 26.51], [-6.57, 8.87, 26.52], [-0.0, 8.71, 28.02], [-4.44, 8.91, 28.37], [-4.36, 11.21, 29.96], [-4.42, 6.5, 29.77], [-6.54, 6.58, 31.34], [-6.64, 11.08, 7.37], [-6.64, 13.53, 7.37], [-11.07, 13.07, 7.37], [-8.85, 8.86, 9.15], [-8.85, 13.29, 9.15], [-8.87, 15.51, 10.9], [-8.85, 11.07, 10.9], [-6.65, 11.08, 12.35], [-6.65, 15.51, 12.35], [-6.65, 13.29, 13.81], [-11.08, 13.29, 13.81], [-8.86, 8.86, 15.54], [-8.86, 13.29, 15.54], [-8.86, 15.51, 17.26], [-8.86, 11.08, 17.26], [-6.65, 11.08, 18.73], [-6.65, 15.51, 18.73], [-6.65, 13.29, 20.19], [-11.08, 13.29, 20.19], [-8.86, 8.86, 21.92], [-8.86, 13.29, 21.92], [-8.86, 15.51, 23.64], [-8.86, 11.08, 23.64], [-6.65, 11.08, 25.11], [-6.65, 15.51, 25.11], [-6.67, 13.27, 26.5], [-11.18, 13.3, 26.62], [-8.83, 8.87, 28.11], [-8.93, 13.19, 28.24], [-7.91, 15.29, 29.76], [-8.65, 10.98, 29.94], [-10.27, 10.61, 32.14], [-0.95, 1.87, 53.11], [-11.01, 14.05, 52.86], [-8.71, 16.29, 52.86], [-12.84, 13.7, 51.44], [0.85, 4.45, 51.6], [0.62, 2.47, 50.29], [2.82, 4.66, 50.29], [-1.34, 2.19, 49.09], [2.53, 2.76, 49.02], [-11.02, 14.09, 47.82], [-8.8, 16.3, 47.82], [0.33, 0.52, 46.58], [0.89, 4.4, 46.58], [0.61, 2.46, 45.34], [2.83, 4.67, 45.34], [-1.33, 2.18, 44.09], [2.55, 2.74, 44.09], [-11.02, 14.09, 42.85], [-8.8, 16.3, 42.85], [0.33, 0.52, 41.61], [0.89, 4.4, 41.6], [0.61, 2.46, 40.36], [2.83, 4.67, 40.36], [-1.33, 2.18, 39.12], [2.55, 2.74, 39.11], [-11.02, 14.09, 37.87], [-8.8, 16.3, 37.87], [0.35, 0.51, 36.66], [0.92, 4.35, 36.67], [0.64, 2.43, 35.39], [2.86, 4.57, 35.45], [-1.41, 2.1, 34.26], [-10.63, 15.92, 34.13], [-10.73, 14.02, 32.77], [-8.79, 16.4, 32.85], [0.85, 3.67, 32.25], [-4.28, 5.19, 53.11], [-1.04, 4.08, 52.86], [1.26, 6.32, 52.86], [-2.87, 3.73, 51.44], [-2.47, 7.77, 51.6], [-2.7, 5.79, 50.29], [-0.5, 7.98, 50.29], [-4.66, 5.52, 49.09], [-0.8, 6.08, 49.02], [-1.05, 4.12, 47.82], [1.16, 6.34, 47.82], [-2.99, 3.84, 46.58], [-2.43, 7.72, 46.58], [-2.71, 5.78, 45.34], [-0.5, 8.0, 45.34], [-4.65, 5.5, 44.09], [-0.77, 6.06, 44.09], [-1.05, 4.12, 42.85], [1.16, 6.34, 42.85], [-2.99, 3.84, 41.61], [-2.43, 7.72, 41.6], [-2.71, 5.78, 40.36], [-0.5, 8.0, 40.36], [-4.65, 5.5, 39.12], [-0.77, 6.06, 39.11], [-1.05, 4.12, 37.87], [1.16, 6.34, 37.87], [-2.99, 3.82, 36.61], [-2.44, 7.71, 36.62], [-2.8, 5.78, 35.37], [-0.49, 7.9, 35.36], [-4.71, 5.41, 34.09], [-0.85, 5.93, 34.14], [-1.29, 4.01, 32.92], [1.21, 5.82, 33.06], [-2.73, 7.38, 31.52], [-7.6, 8.51, 53.11], [-4.36, 7.41, 52.86], [-2.06, 9.65, 52.86], [-6.2, 7.05, 51.44], [-5.79, 11.09, 51.6], [-6.02, 9.12, 50.29], [-3.83, 11.3, 50.29], [-7.99, 8.84, 49.09], [-4.12, 9.4, 49.02], [-4.37, 7.44, 47.82], [-2.16, 9.66, 47.82], [-6.31, 7.17, 46.58], [-5.76, 11.04, 46.58], [-6.03, 9.1, 45.34], [-3.82, 11.32, 45.34], [-7.97, 8.83, 44.09], [-4.1, 9.38, 44.09], [-4.37, 7.44, 42.85], [-2.16, 9.66, 42.85], [-6.31, 7.17, 41.61], [-5.76, 11.04, 41.6], [-6.03, 9.1, 40.36], [-3.82, 11.32, 40.36], [-7.97, 8.83, 39.12], [-4.1, 9.38, 39.11], [-4.37, 7.44, 37.87], [-2.16, 9.66, 37.87], [-6.33, 7.17, 36.65], [-5.79, 11.07, 36.57], [-6.06, 9.1, 35.38], [-3.79, 11.24, 35.36], [-7.98, 8.76, 34.12], [-4.09, 9.24, 34.17], [-4.6, 7.4, 32.88], [-2.16, 9.27, 32.86], [-6.54, 11.4, 31.42], [-10.92, 11.84, 53.11], [-7.68, 10.73, 52.86], [-5.39, 12.97, 52.86], [-9.52, 10.38, 51.44], [-9.12, 14.41, 51.6], [-9.35, 12.44, 50.29], [-7.15, 14.63, 50.29], [-11.31, 12.16, 49.09], [-7.44, 12.73, 49.02], [-7.7, 10.76, 47.82], [-5.48, 12.98, 47.82], [-9.63, 10.49, 46.58], [-9.08, 14.37, 46.58], [-9.36, 12.43, 45.34], [-7.14, 14.64, 45.34], [-11.3, 12.15, 44.09], [-7.42, 12.7, 44.09], [-7.7, 10.76, 42.85], [-5.48, 12.98, 42.85], [-9.63, 10.49, 41.61], [-9.08, 14.37, 41.6], [-9.36, 12.43, 40.36], [-7.14, 14.64, 40.36], [-11.3, 12.15, 39.12], [-7.42, 12.7, 39.11], [-7.7, 10.76, 37.87], [-5.48, 12.98, 37.87], [-9.68, 10.54, 36.7], [-9.12, 14.41, 36.62], [-9.43, 12.47, 35.45], [-7.16, 14.72, 35.44], [-11.3, 12.22, 34.09], [-7.43, 12.69, 34.32], [-8.01, 10.84, 33.1], [-5.53, 12.83, 32.99], [-8.35, 14.29, 32.13]], "relaxed_positions_A": [[2.22, 2.22, 7.37], [2.22, 4.67, 7.37], [-2.21, 4.21, 7.37], [-13.28, 13.29, 9.15], [0.01, 4.43, 9.15], [-0.01, 6.64, 10.9], [0.01, 2.21, 10.9], [2.22, 2.22, 12.35], [2.22, 6.65, 12.35], [2.22, 4.43, 13.81], [-2.22, 4.43, 13.81], [0.0, 0.0, 15.54], [0.0, 4.43, 15.54], [0.0, 6.65, 17.26], [0.0, 2.22, 17.26], [2.22, 2.22, 18.73], [2.22, 6.65, 18.73], [2.22, 4.43, 20.19], [-2.22, 4.43, 20.19], [0.0, 0.0, 21.92], [0.0, 4.43, 21.92], [0.0, 6.65, 23.64], [0.0, 2.22, 23.64], [2.22, 2.22, 25.11], [2.22, 6.65, 25.11], [2.17, 4.45, 26.73], [-2.12, 4.41, 26.54], [-8.94, 17.64, 28.55], [-0.09, 4.42, 28.52], [-0.58, 6.86, 29.97], [-0.24, 2.23, 30.31], [1.71, 7.09, 31.14], [-2.21, 6.65, 7.37], [-2.21, 9.1, 7.37], [-6.64, 8.64, 7.37], [-4.42, 4.43, 9.15], [-4.42, 8.86, 9.15], [-4.44, 11.08, 10.9], [-4.42, 6.64, 10.9], [-2.22, 6.65, 12.35], [-2.22, 11.08, 12.35], [-2.22, 8.86, 13.81], [-6.65, 8.86, 13.81], [-4.43, 4.43, 15.54], [-4.43, 8.86, 15.54], [-4.43, 11.08, 17.26], [-4.43, 6.65, 17.26], [-2.22, 6.65, 18.73], [-2.22, 11.08, 18.73], [-2.22, 8.86, 20.19], [-6.65, 8.86, 20.19], [-4.43, 4.43, 21.92], [-4.43, 8.86, 21.92], [-4.43, 11.08, 23.64], [-4.43, 6.65, 23.64], [-2.22, 6.65, 25.11], [-2.22, 11.08, 25.11], [-2.31, 8.88, 26.5], [-6.58, 8.86, 26.52], [-0.01, 8.73, 28.0], [-4.45, 8.91, 28.35], [-4.36, 11.2, 29.93], [-4.42, 6.51, 29.76], [-6.56, 6.61, 31.34], [-6.64, 11.08, 7.37], [-6.64, 13.53, 7.37], [-11.07, 13.07, 7.37], [-8.85, 8.86, 9.15], [-8.85, 13.29, 9.15], [-8.87, 15.51, 10.9], [-8.85, 11.07, 10.9], [-6.65, 11.08, 12.35], [-6.65, 15.51, 12.35], [-6.65, 13.29, 13.81], [-11.08, 13.29, 13.81], [-8.86, 8.86, 15.54], [-8.86, 13.29, 15.54], [-8.86, 15.51, 17.26], [-8.86, 11.08, 17.26], [-6.65, 11.08, 18.73], [-6.65, 15.51, 18.73], [-6.65, 13.29, 20.19], [-11.08, 13.29, 20.19], [-8.86, 8.86, 21.92], [-8.86, 13.29, 21.92], [-8.86, 15.51, 23.64], [-8.86, 11.08, 23.64], [-6.65, 11.08, 25.11], [-6.65, 15.51, 25.11], [-6.69, 13.28, 26.51], [-11.17, 13.3, 26.64], [-8.86, 8.89, 28.1], [-8.93, 13.24, 28.3], [-7.8, 15.36, 29.76], [-8.6, 10.97, 29.96], [-10.27, 10.57, 32.15], [-0.94, 1.85, 53.14], [-11.0, 14.03, 52.89], [-8.7, 16.27, 52.89], [-12.83, 13.68, 51.47], [0.86, 4.43, 51.62], [0.63, 2.45, 50.32], [2.83, 4.64, 50.32], [-1.33, 2.18, 49.12], [2.53, 2.74, 49.05], [-11.01, 14.07, 47.85], [-8.8, 16.29, 47.85], [0.34, 0.5, 46.61], [0.9, 4.38, 46.6], [0.62, 2.44, 45.36], [2.83, 4.66, 45.36], [-1.32, 2.16, 44.12], [2.56, 2.72, 44.12], [-11.01, 14.07, 42.87], [-8.8, 16.29, 42.87], [0.34, 0.5, 41.63], [0.9, 4.38, 41.63], [0.62, 2.44, 40.39], [2.83, 4.66, 40.39], [-1.32, 2.16, 39.14], [2.56, 2.72, 39.14], [-11.01, 14.07, 37.9], [-8.8, 16.29, 37.9], [0.35, 0.49, 36.66], [0.93, 4.33, 36.67], [0.64, 2.41, 35.38], [2.87, 4.58, 35.44], [-1.43, 2.11, 34.25], [-10.59, 15.93, 34.1], [-10.73, 14.02, 32.74], [-8.8, 16.45, 32.82], [0.82, 3.69, 32.26], [-4.27, 5.17, 53.14], [-1.03, 4.07, 52.89], [1.27, 6.31, 52.89], [-2.87, 3.71, 51.47], [-2.46, 7.75, 51.62], [-2.69, 5.78, 50.32], [-0.5, 7.96, 50.32], [-4.66, 5.5, 49.12], [-0.79, 6.06, 49.05], [-1.04, 4.1, 47.85], [1.17, 6.32, 47.85], [-2.98, 3.82, 46.61], [-2.43, 7.7, 46.6], [-2.7, 5.76, 45.36], [-0.49, 7.98, 45.36], [-4.64, 5.49, 44.12], [-0.76, 6.04, 44.12], [-1.04, 4.1, 42.87], [1.17, 6.32, 42.87], [-2.98, 3.82, 41.63], [-2.43, 7.7, 41.63], [-2.7, 5.76, 40.39], [-0.49, 7.98, 40.39], [-4.64, 5.49, 39.14], [-0.76, 6.04, 39.14], [-1.04, 4.1, 37.9], [1.17, 6.32, 37.9], [-2.99, 3.81, 36.63], [-2.44, 7.69, 36.64], [-2.8, 5.77, 35.38], [-0.49, 7.9, 35.37], [-4.73, 5.42, 34.1], [-0.85, 5.92, 34.15], [-1.31, 4.03, 32.91], [1.19, 5.86, 33.05], [-2.73, 7.35, 31.54], [-7.59, 8.5, 53.14], [-4.35, 7.39, 52.89], [-2.06, 9.63, 52.89], [-6.19, 7.04, 51.47], [-5.78, 11.07, 51.62], [-6.01, 9.1, 50.32], [-3.82, 11.29, 50.32], [-7.98, 8.82, 49.12], [-4.11, 9.39, 49.05], [-4.36, 7.42, 47.85], [-2.15, 9.64, 47.85], [-6.3, 7.15, 46.61], [-5.75, 11.03, 46.6], [-6.03, 9.08, 45.36], [-3.81, 11.3, 45.36], [-7.96, 8.81, 44.12], [-4.09, 9.36, 44.12], [-4.36, 7.42, 42.87], [-2.15, 9.64, 42.87], [-6.3, 7.15, 41.63], [-5.75, 11.03, 41.63], [-6.03, 9.08, 40.39], [-3.81, 11.3, 40.39], [-7.96, 8.81, 39.14], [-4.09, 9.36, 39.14], [-4.36, 7.42, 37.9], [-2.15, 9.64, 37.9], [-6.31, 7.15, 36.66], [-5.75, 11.02, 36.63], [-6.04, 9.08, 35.4], [-3.78, 11.22, 35.38], [-7.99, 8.76, 34.17], [-4.08, 9.22, 34.19], [-4.6, 7.4, 32.89], [-2.16, 9.28, 32.85], [-6.48, 11.24, 31.45], [-10.91, 11.82, 53.14], [-7.68, 10.71, 52.89], [-5.38, 12.95, 52.89], [-9.51, 10.36, 51.47], [-9.11, 14.4, 51.62], [-9.34, 12.42, 50.32], [-7.14, 14.61, 50.32], [-11.3, 12.14, 49.12], [-7.43, 12.71, 49.05], [-7.69, 10.75, 47.85], [-5.47, 12.96, 47.85], [-9.63, 10.47, 46.61], [-9.07, 14.35, 46.6], [-9.35, 12.41, 45.36], [-7.13, 14.62, 45.36], [-11.29, 12.13, 44.12], [-7.41, 12.69, 44.12], [-7.69, 10.75, 42.87], [-5.47, 12.96, 42.87], [-9.63, 10.47, 41.63], [-9.07, 14.35, 41.63], [-9.35, 12.41, 40.39], [-7.13, 14.62, 40.39], [-11.29, 12.13, 39.14], [-7.41, 12.69, 39.14], [-7.69, 10.75, 37.9], [-5.47, 12.96, 37.9], [-9.66, 10.52, 36.68], [-9.09, 14.38, 36.66], [-9.41, 12.46, 35.44], [-7.16, 14.71, 35.42], [-11.32, 12.23, 34.09], [-7.42, 12.67, 34.3], [-7.99, 10.81, 33.11], [-5.5, 12.76, 32.98], [-8.37, 14.37, 32.09]], "largest_force_eV_per_A": 0.039}, "notes_on_the_results": {"warnings": ["CdZnTe₂'s bare levels, and so the dipole, are those of its partly filled plane, and may be far from a real surface's. So may the line-up, where the crystals hardly bond.", "PtS's bare levels, and so the dipole, are those of its partly filled plane, and may be far from a real surface's. So may the line-up, where the crystals hardly bond.", "Alone, the slab of CdZnTe₂ has rearranged, moving an atom of Zn by 1.4 Å. Its bare levels are that slab's, and the work is measured against it.", "Alone, the slab of PtS has rearranged, moving an atom of Pt by 1.2 Å. Its bare levels are that slab's, and the work is measured against it."]}, "run_times": ["structure search with the learned potential PET-MAD and D3 (240 atoms): 607 s on 16 vCPUs (AMD EPYC).", "r²SCAN+rVV10 potentials and edges of a bulk crystal in our DFT code, 2 runs (4 atoms): 5 to 8 s each on 16 vCPUs (AMD EPYC, Intel Xeon).", "HSE06 band edges of a bulk crystal in our DFT code, 2 runs (4 atoms): 8 s each on 16 vCPUs (AMD EPYC, Intel Xeon).", "r²SCAN+rVV10 relaxation of a slab in our DFT code (240 atoms): 896 s on 60 vCPUs (Intel Xeon).", "r²SCAN+rVV10 single point of a slab in our DFT code (240 atoms): 291 s on 60 vCPUs (Intel Xeon).", "r²SCAN+rVV10 relaxation of a slab in our DFT code, 2 runs (96 to 144 atoms): 90 to 695 s each on 16 vCPUs (AMD EPYC, Intel Xeon).", "r²SCAN+rVV10 single point of a slab in our DFT code, 2 runs (96 to 144 atoms): 245 to 390 s each on 16 vCPUs (Intel Xeon)."]}